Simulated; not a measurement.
{"formula": "BaHf2O5", "space_group": "C2/m", "property": "orbital make-up of the electronic states", "method": {"name": "r²SCAN, with Löwdin's projections of the states", "program": "our DFT code", "known_error": "In our tests on 61 crystals, our DFT code and VASP agreed within 0.05 eV on a centre and 1 point on a share nine times in ten, but another choice of orbitals often changes a share by 10 to 60% of itself, and typically moves a centre by 0.1 eV, or by 0.3 for an early metal's d and 0.7 for a metal's p."}, "notes": ["Our DFT code projects the states on free atoms' orbitals, made orthogonal by Löwdin's method, and our own script averages over energy, so counts and shares are approximate.", "A shell's centre is the mean energy of the middle 80% of its filled states, over all its element's atoms, and its marks are the means around their 10% and 90% points. Its count includes its share of the bonds, so a formally empty shell has one too.", "What a shell has below the lowest energy that is counted, as in the 2s bands of N, O and F, is left out, so its count can be short.", "Energies are from the valence-band top, and states are counted down to −12 eV, or −17 for Ba 5p. A shell may have gaps between its marks, so its centre is a mean and needn't be a level. Weight in a distant band can pull a mark far out, and the centre too.", "The shares of the highest filled and the lowest empty state are means over any states that are degenerate with them. Those within 0.3 eV can differ, since a flatter band nearby can outweigh that state.", "The rest of the states lies in shells that aren't named, such as most elements' outer s, or in no orbital, as between the atoms. Most metals' empty p shells aren't projected on, so their neighbours' counts and shares take in part of that weight.", "The empty d shell of Ba is projected on for the shares, and not for the counts.", "The d shell of Ba is wide enough to take in part of the neighbours' states, so its weight in the filled states can be too high.", "These states are calculated without spin–orbit coupling, which would split Ba 5p and Hf 5d.", "The remaining notes are on the crystal's structure and ground state.", "The gap in r²SCAN is typically 20 to 30% too narrow, by our tests."], "structure": {"cell": {"a": 18.239, "b": 4.098, "c": 9.808, "beta": 102.3}, "sites": [["Ba", "2a", 0, 0, 0], ["Ba", "4i", 0.1484, 0, 0.4995], ["Hf", "4i", 0.2919, 0, 0.1292], ["Hf", "4i", 0.3421, 0, 0.8177], ["Hf", "4i", 0.462, 0, 0.2918], ["O", "2d", 0, 0.5, 0.5], ["O", "4i", 0.0379, 0, 0.7226], ["O", "4i", 0.1765, 0, 0.1612], ["O", "4i", 0.2371, 0, 0.8993], ["O", "4i", 0.297, 0, 0.6213], ["O", "4i", 0.3501, 0, 0.3193], ["O", "4i", 0.3872, 0, 0.0605], ["O", "4i", 0.4489, 0, 0.8077]], "relaxed_in": "r²SCAN", "starting_structure": "a guess, made by putting other elements into another crystal's structure, and relaxing or resizing it with learned potentials"}, "values": {"filled_shells": {"Ba 5p": {"electrons_per_atom": 5.9, "centre_eV": -10.61, "lower_mark_eV": -10.9, "upper_mark_eV": -9.6}, "Hf 5d": {"electrons_per_atom": 1.8, "centre_eV": -3.24, "lower_mark_eV": -4.9, "upper_mark_eV": -1.5}, "O 2p": {"electrons_per_atom": 5.0, "centre_eV": -2.25, "lower_mark_eV": -4.3, "upper_mark_eV": -0.6}}, "shares_within_0.3_eV_of_the_valence_band_top_percent": {"O 2p": 96, "Hf 5d": 1, "Ba 5d": 1, "the rest": 2}, "shares_within_0.3_eV_of_the_conduction_band_bottom_percent": {"Hf 5d": 83, "O 2p": 12, "Ba 5d": 2, "the rest": 2}, "shares_of_the_highest_filled_state_percent": {"O 2p": 97, "Hf 5d": 2, "the rest": 1}, "shares_of_the_lowest_empty_state_percent": {"Hf 5d": 86, "O 2p": 10, "Ba 5d": 3, "the rest": 1}}, "ground_state": {"method": "r²SCAN", "program": "our DFT code", "energy_above_hull_meV_per_atom": 93, "magnetic_order": "none"}, "notes_on_the_results": {"notes": ["The highest energy at which Ba 5p holds most of the states is −10.38 eV, and the next band begins 0.20 eV above that."]}, "run_times": {"this_property": ["Our DFT code, r²SCAN single point with density of states, 2 runs (24 atoms, 147 k-points, 1,176-point k-mesh for the density of states): 1.9 to 2.1 min each on 16 vCPUs (AMD EPYC).", "Of these, the runs added for the analysis of the shells (methods run: r²SCAN) used 33 vCPU-minutes.", "Of these, the runs added for the analysis of the band edges (methods run: r²SCAN) used 31 vCPU-minutes.", "A calculation may also rest on runs that weren't added for it."]}}